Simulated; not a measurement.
{"series": "Adsorption of the hydrides of group 15 on bare monoclinic HfO₂(-111)", "what_changes": "the element", "about": "These values are gathered from the members' own records, and the series may have further members that aren't given here. A pair of members is compared in the methods that have both. The methods disagree on it if two put it in opposite orders, each by more than any stated margin, and it's otherwise too close to tell if one is within that margin. Signs are counted likewise. A percentage is null where the mean size is within the margin. Agreement between methods doesn't show that they're right.", "quantities": [{"quantity": "adsorption energy, in eV", "methods_and_checks": ["Plane-wave PAW DFT, with one adsorbate in a periodic slab's cell. A learned potential proposed the poses, r²SCAN+rVV10 relaxed the best, and the other functionals took its lowest structure, which they relaxed again on metals and left as it was elsewhere, so another form may be lower in them. Each value is for the lowest structure found in which the adsorbate stays whole, counted from the clean slab and the free adsorbate, and is negative for binding. A member that reacted in every start, or in effect in its lowest structure, is missing. Reactions weren't searched for and no barrier was calculated, so a member with no remark on a lower product may be only metastable too. Members can also differ in their cell, as each one's coverage shows, and unlike surfaces in their slab's thickness and in how fully they're ended."], "members": [{"member": "NH3", "note": "0.8 per nm²; N bonded to the surface's Hf at 2.35 Å, hydrogen-bonded", "r²SCAN+rVV10": -1.43, "rev-vdW-DF2": -1.29, "RPBE-D3": -1.21, "HSE06-D3": -1.39, "ωB97M-V": -1.44}, {"member": "PH3", "note": "0.8 per nm²; P bonded to the surface's Hf at 2.83 Å; its class is unchecked against measurements", "r²SCAN+rVV10": -0.77, "rev-vdW-DF2": -0.68, "RPBE-D3": -0.65, "HSE06-D3": -0.86, "ωB97M-V": -0.76}, {"member": "AsH3", "note": "0.8 per nm²; As bonded to the surface's Hf at 2.97 Å; its class is unchecked against measurements", "r²SCAN+rVV10": -0.64, "rev-vdW-DF2": -0.53, "RPBE-D3": -0.55, "HSE06-D3": -0.76, "ωB97M-V": -0.67}], "agreement": {"margin": 0.05, "all methods": {"on_each_member's_sign": {"agree": 3, "disagree": 0}, "on_each_pair's_order": {"agree": 3, "disagree": 0}}, "rev-vdW-DF2 against r²SCAN+rVV10": {"on_each_member's_sign": {"agree": 3, "disagree": 0}, "on_each_pair's_order": {"agree": 3, "disagree": 0}, "mean_difference": 0.113, "mean_absolute_difference_as_percent_of_the_mean_size": 12.0, "mean_absolute_difference_in_changes_between_members_as_percent_of_their_mean_size": 6.3}, "RPBE-D3 against r²SCAN+rVV10": {"on_each_member's_sign": {"agree": 3, "disagree": 0}, "on_each_pair's_order": {"agree": 3, "disagree": 0}, "mean_difference": 0.143, "mean_absolute_difference_as_percent_of_the_mean_size": 15.1, "mean_absolute_difference_in_changes_between_members_as_percent_of_their_mean_size": 16.5}, "HSE06-D3 against r²SCAN+rVV10": {"on_each_member's_sign": {"agree": 3, "disagree": 0}, "on_each_pair's_order": {"agree": 3, "disagree": 0}, "mean_difference": -0.0567, "mean_absolute_difference_as_percent_of_the_mean_size": 8.8, "mean_absolute_difference_in_changes_between_members_as_percent_of_their_mean_size": 20.3}, "ωB97M-V against r²SCAN+rVV10": {"on_each_member's_sign": {"agree": 3, "disagree": 0}, "on_each_pair's_order": {"agree": 3, "disagree": 0}, "mean_difference": -0.01, "mean_absolute_difference_as_percent_of_the_mean_size": 1.8, "mean_absolute_difference_in_changes_between_members_as_percent_of_their_mean_size": 5.1}}}]}